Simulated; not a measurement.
{"property": "nucleation of a metal on a surface: a small cluster, flat against heaped", "metal": "Mn", "atoms": 6, "substrate": "Pt(111)", "series": ["Mn clusters on Pt(111), by the number of atoms", "Clusters of 6 atoms on Pt(111), by the metal", "Clusters of 6 Mn atoms, by the substrate"], "slab": "The slab was cut from the bulk crystal, and its lowest 32 atoms are held. Its cell has 64 atoms.", "method": "Plane-wave PAW DFT, with a dipole correction, a 3×3 k-mesh and 0.15 eV of Gaussian smearing, from which the energies are extrapolated to none. r²SCAN+rVV10 (cutoff 570 eV) chose the structures. RPBE (420 eV) and PBEsol (420 eV) relaxed those again wherever they give a value, with no wider search. Each of these has its own lattice constant. In the DFT code each final energy had a search for lower electronic states with collinear spins, which doesn't try every magnetic order. There is no spin–orbit, zero-point or thermal term, and no vibrations were calculated. The free atom is in each method's lowest state, which needn't be the real atom's.", "search": "The learned potentials PET-MAD-S v1.6.0 and PET-OMat-S v1.0.0 (with D3) relaxed 220 random, grown and altered starts, and any that split or came within 4.3 Å of its periodic image was dropped. r²SCAN+rVV10 at 450 eV on a 2×2 k-mesh shifted off Γ began to relax 20 of their low structures, and went on with 8, of which 4 had the full settings. A potential also chose some of the relaxations' steps, but every structure here ends on DFT's own forces (at most 0.06 eV/Å, or 0.08 in the other relaxed methods).", "definitions": "A cluster is heaped if an atom sits on top of others, or stands over 1.2 Å above one and clearly further from the slab, so an upright one counts. Any other is called flat, and can be tilted, puckered or even three-dimensional. Either may be a saddle. One under which a bond of the slab has parted counts apart, as reacted. Reactions, alloying and defects weren't searched for. But for their difference, the energies are of the lower of flat and heaped, and a positive binding is a gain.", "known_errors": "This method missed our own marks against measurements. In r²SCAN+rVV10, dimers' binding on metals had a median error of 47% (0.09 eV; always guessing the measured median gives 34%), too strong in 6 of 14, with the right sign in 10 of 11 changes over 0.1 eV. Lone atoms' binding, nearly all on metals, had a median error of 26% (0.53 eV; always guessing the measured median gives 15%), too strong in 21 of 26, with the right sign in 48 of 62 changes over 0.1 eV. Whether the flat cluster of six is the lower gave the observed wetting in 50 of 59 pairs, and wrongly said 'wets' in 9 and 'does not wet' in 0, while guessing that metals alone are wetted gets 50. No nitride, silica or passivated face was among these. A search of twice the effort from another seed, on 25 random pairs of this sort, ended over 0.1 eV lower for 8 of 129 structures and as much higher for 1 (by at most 1.2 eV, or 11% of that one's binding against free atoms). It found 6 forms that the first hadn't, and missed 3. With a denser mesh (and a metal one layer thicker) or a wider sheet, the binding per atom of 12 clusters of four against free atoms moved by at most 0.09 eV (2%). Heaped less flat moved by at most 0.11 eV (10% of its mean size), but for one case whose new search missed the lowest heap, by 2.0 eV.", "doubts": ["Some of these results are doubtful; see the notes after them."], "energies_eV": {"heaped less flat, for the whole cluster (positive if flat is lower)": {"r²SCAN+rVV10": 1.8, "RPBE": 1.49, "PBEsol": 1.7}, "binding per atom, against lone adatoms": {"r²SCAN+rVV10": -0.11, "RPBE": -0.09, "PBEsol": 0.0}, "binding of the last atom, against a lone adatom": {"r²SCAN+rVV10": -0.15, "RPBE": -0.13, "PBEsol": 0.0}, "binding per atom, against free atoms": {"r²SCAN+rVV10": 4.16, "RPBE": 3.44, "PBEsol": 4.37}, "binding against two clusters, of 4 and 2 atoms": {"r²SCAN+rVV10": -0.07, "RPBE": -0.07, "PBEsol": 0.14}, "binding against two clusters, of 3 and 3 atoms": {"r²SCAN+rVV10": -0.26, "RPBE": -0.17, "PBEsol": 0.04}}, "agreement_on_the_sign": {"heaped less flat, for the whole cluster (positive if flat is lower)": "all 3 methods agree", "binding per atom, against lone adatoms": "too close to tell, as a value is within 0.04 eV of zero"}, "structures_in_r²SCAN+rVV10": {"surface_cell_ang": [[11.1, 0.0], [5.55, 9.62]], "flat": {"shape": "planar", "raised_atoms": 0, "distances_between_neighbours_ang": [2.84, 2.85, 2.85, 2.86, 2.87, 2.87, 2.92, 2.95, 2.96], "each_atom's_nearest_in_the_slab_ang": ["Pt 2.54, Pt 2.58, Pt 2.62", "Pt 2.55, Pt 2.58, Pt 2.61", "Pt 2.55, Pt 2.56, Pt 2.64", "Pt 2.51, Pt 2.56, Pt 2.58", "Pt 2.49, Pt 2.58, Pt 2.59", "Pt 2.49, Pt 2.58, Pt 2.58"], "heights_over_the_clean_slab's_highest_atom_but_H_ang": [2.08, 2.08, 2.09, 2.04, 2.04, 2.04], "largest_move_of_a_slab_atom_but_H_ang": 0.13, "bader_charge_e": 3.79, "atoms'_Hirshfeld_moments_muB": [4.4, -4.4, 4.4, -4.6, 4.6, -4.6], "moment_of_the_cell_muB": -2.1, "work_function_eV": 4.05, "binding_within_the_cluster_lifted_off_and_frozen_eV": 5.78, "binding_of_that_frozen_cluster_to_the_slab_eV": 19.19, "distance_to_its_periodic_image_ang": 5.3, "atoms_from_its_middle_ang": ["Mn 1.44 -0.86 0.01", "Mn -1.41 -0.77 0.02", "Mn 0.02 1.69 0.03", "Mn 2.86 1.63 -0.02", "Mn -2.92 1.67 -0.02", "Mn 0.02 -3.36 -0.02"], "nearest_slab_atoms_ang": ["Pt -4.20 2.43 -2.01", "Pt 0.00 -4.85 -2.01", "Pt 4.21 2.42 -1.99", "Pt 1.45 -2.45 -1.97", "Pt -1.39 2.47 -1.95", "Pt -2.83 -0.02 -1.97", "Pt 1.41 2.48 -1.97", "Pt 2.85 -0.03 -1.97", "Pt -1.43 -2.43 -1.95", "Pt 0.02 0.02 -2.02"]}, "heaped": {"shape": "three-dimensional", "raised_atoms": 1, "distances_between_neighbours_ang": [2.64, 2.69, 2.71, 2.83, 2.89, 2.92, 3.01, 3.1, 3.3], "each_atom's_nearest_in_the_slab_ang": ["Pt 2.48, Pt 2.58, Pt 2.62", "Pt 2.53, Pt 2.57, Pt 2.63", "Pt 2.54, Pt 2.55, Pt 2.61", "Pt 2.53, Pt 2.56, Pt 2.59", "Pt 3.85", "Pt 2.51, Pt 2.53, Pt 2.57"], "heights_over_the_clean_slab's_highest_atom_but_H_ang": [2.04, 2.05, 2.06, 2.05, 3.7, 2.0], "largest_move_of_a_slab_atom_but_H_ang": 0.15, "bader_charge_e": 3.36, "atoms'_Hirshfeld_moments_muB": [4.4, -4.5, 4.5, 4.3, -4.6, -4.6], "moment_of_the_cell_muB": -3.9, "work_function_eV": 3.87, "binding_within_the_cluster_lifted_off_and_frozen_eV": 5.92, "binding_of_that_frozen_cluster_to_the_slab_eV": 17.25, "distance_to_its_periodic_image_ang": 5.4, "atoms_from_its_middle_ang": ["Mn -1.19 1.72 -0.28", "Mn 0.00 -2.59 -0.27", "Mn -2.58 -1.05 -0.25", "Mn 1.50 -0.18 -0.26", "Mn -0.56 -0.29 1.39", "Mn 2.84 2.40 -0.32"], "nearest_slab_atoms_ang": ["Pt -1.29 3.17 -2.29", "Pt 1.45 3.15 -2.26", "Pt 0.12 -4.17 -2.25", "Pt 4.32 3.11 -2.24", "Pt 1.54 -1.77 -2.25", "Pt -1.28 -1.74 -2.32", "Pt -4.08 -1.72 -2.21", "Pt 2.94 0.67 -2.21", "Pt 0.12 0.71 -2.26", "Pt -2.69 0.72 -2.17"]}}, "lone_adatom": {"binding_against_the_free_atom_eV": {"r²SCAN+rVV10": 4.27, "RPBE": 3.53, "PBEsol": 4.36}, "in_r²SCAN+rVV10": {"each_atom's_nearest_in_the_slab_ang": ["Pt 2.51, Pt 2.51, Pt 2.51"], "heights_over_the_clean_slab's_highest_atom_but_H_ang": [1.93], "largest_move_of_a_slab_atom_but_H_ang": 0.08, "bader_charge_e": 0.94, "atoms'_Hirshfeld_moments_muB": [4.6], "moment_of_the_cell_muB": 3.9, "work_function_eV": 4.87}}, "free_atom's_unpaired_electrons": {"r²SCAN+rVV10": 5.0, "RPBE": 5.0, "PBEsol": 5.0}, "clean_slab_in_r²SCAN+rVV10": {"work_function_eV": 5.83}, "other_runs": "Those of the lone adatom, the clean slab and the other references are in this pair's record of two atoms, and each smaller cluster's in its own.", "notes_on_the_results": {"doubts": ["The program questioned the state or energy of the clean slab in r²SCAN+rVV10 (unconfirmed_nonmagnetic_state)."]}, "run_times": ["search for a cluster's structures on the learned potential PET-MAD-S v1.6.0 (70 atoms): 527 s on 8 vCPUs (Intel Xeon).", "search for a cluster's structures on the learned potential PET-OMat-S v1.0.0 (70 atoms): 185 s on 8 vCPUs (Intel Xeon).", "r²SCAN+rVV10 points of a first look at a cluster (first steps chosen on PET-MAD-S v1.6.0, corrected to them), in the DFT code, 9 runs (70 atoms): 27 to 39 s each on one H100.", "r²SCAN+rVV10 points of a first look at a cluster (first steps chosen on PET-OMat-S v1.0.0, corrected to them), in the DFT code, 11 runs (70 atoms): 22 to 27 s each on one H100.", "r²SCAN+rVV10 points that relax a cluster (first steps chosen on PET-OMat-S v1.0.0, corrected to them), in the DFT code, 2 runs (70 atoms): 35 to 43 s each on one H100.", "r²SCAN+rVV10 points that relax a cluster, with the search for lower states (first steps chosen on PET-OMat-S v1.0.0, corrected to them), in the DFT code, 4 runs (70 atoms): 59 to 136 s each on one H100.", "RPBE points that relax a cluster, with the search for lower states (first steps chosen on PET-OMat-S v1.0.0, corrected to them), in the DFT code, 2 runs (70 atoms): 54 to 61 s each on one H100.", "PBEsol points that relax a cluster, with the search for lower states (first steps chosen on PET-OMat-S v1.0.0, corrected to them), in the DFT code, 2 runs (70 atoms): 53 to 68 s each on one H100.", "r²SCAN+rVV10 single points of a cluster lifted off its slab, with the search for lower states, in the DFT code, 2 runs (6 atoms): 20 to 27 s each on one H100."]}